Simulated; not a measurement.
{"property": "energy of slip along a plane", "host": "Ag", "host_structure": "fcc", "slip": "slip by 1/6[1 1 -2] on (1 1 1)", "series": ["The slip by 1/6[1 1 -2] on (1 1 1) in fcc crystals", "Slip in fcc Ag"], "definition": "It's the generalised stacking-fault energy: the excess over the perfect crystal, for each unit of area, as the crystal above a plane slips on that below. Its highest value is the unstable fault energy, and isn't a dislocation's Peierls barrier. On the straight path the atoms and the cell relax only along the normal. No atom relaxes along the vector, and the plane keeps its smallest cell, so a lower route may exist.", "method": "r²SCAN, with plane waves and PAW, in a leaning periodic cell of 9 atoms with no vacuum, and one slip plane in its 21 Å. The learned potential PET-MAD mapped 77 shifts, up to 0.6 Å to either side of the straight path. It found no route over 4% lower, and r²SCAN's top fell by under 2% when it was shaken and freed sideways. The plane waves faded out smoothly about a cutoff of 420 eV, with Gaussian smearing of 0.2 eV, and energies are taken to zero width. It was relaxed on 16×16×2 k-points, and its energy is on 30×30×4. The DFT code's search for lower electronic states ran on each final structure, and included magnetic ones. PBEsol, RPBE and LDA repeated the highest points and the end as single points on r²SCAN's structures, at 330, 330 and 330 eV. The structures were scaled by 0.988 for PBEsol, 1.026 for RPBE and 0.975 for LDA, which brings the pure host to that functional's own volume. There is no spin–orbit coupling, and no vibration or temperature. Neighbours are listed out to 3.54 Å, or to 1.22 times the nearest one's distance if that is more.", "known_errors": "The energy of slip hasn't been checked against measurements. Cells half as long again moved six curves' tops by 0.3% on average. A search on a wider grid, with about four times the points, found no lower unbroken path for any of 20 curves drawn at random.", "geometry_r2SCAN": {"vector_in_the_printed_cells_ang": [1.451, 0.838, 0.0], "its_length_ang": 1.676, "gap_between_the_atomic_planes_ang": 2.37}, "straight_path": {"highest_energy_mJ_per_m2": {"r2SCAN": 103, "PBEsol": 121, "RPBE": 83.8, "LDA": 131}, "its_share_of_the_vector": 0.52, "steepest_slope_r2SCAN_GPa": 1.89, "curve_r2SCAN": {"share_of_the_vector": [0.1, 0.2, 0.3, 0.4, 0.5, 0.52, 0.6, 0.7, 0.8, 0.9, 1.0], "energy_mJ_per_m2": [13.0, 41.6, 71.5, 93.4, 103, 103, 98.2, 80.9, 55.4, 30.4, 20.4], "restoring_stress_GPa": [1.41, 1.89, 1.63, 0.97, 0.14, -0.03, -0.68, -1.35, -1.64, -1.26, 0.0], "expansion_along_the_normal_ang": [0.03, 0.05, 0.07, 0.08, 0.08, 0.07, 0.06, 0.04, 0.02], "shortest_distance_across_the_plane_ang": ["Ag–Ag 2.87", "Ag–Ag 2.85", "Ag–Ag 2.84", "Ag–Ag 2.84", "Ag–Ag 2.84", "Ag–Ag 2.84", "Ag–Ag 2.84", "Ag–Ag 2.84", "Ag–Ag 2.85", "Ag–Ag 2.87", "Ag–Ag 2.91"]}, "at_the_highest_point_r2SCAN": {"on_the_coarser_mesh_mJ_per_m2": 103, "nearest_inequivalent_atoms": [{"element": "Ag", "height_ang": -3.59, "neighbours_ang": "12 Ag at 2.903", "bader_charge_e": 0.0}, {"element": "Ag", "height_ang": -1.22, "neighbours_ang": "2 Ag at 2.839, 9 Ag at 2.904, 1 Ag at 3.479, 1 Ag at 3.527", "bader_charge_e": 0.0}], "cell_ang": [[2.903, 0.0, 0.0], [1.451, 2.514, 0.0], [0.755, 0.436, 21.407]], "atoms_ang": ["Ag 1.451 0.838 1.142", "Ag 2.903 1.676 3.512", "Ag 4.354 2.514 5.883", "Ag 1.451 0.838 8.256", "Ag 3.657 2.112 10.696", "Ag 0.755 0.436 13.069", "Ag 2.206 1.274 15.439", "Ag 3.657 2.112 17.809", "Ag 0.755 0.436 20.180"]}}, "energy_at_the_straight_path's_end_mJ_per_m2": {"r2SCAN": 20.4, "PBEsol": 26.0, "RPBE": 14.0, "LDA": 29.3}, "perfect_crystal_r2SCAN": {"space_group": "Fm-3m (225)", "unstrained_cell_to_which_the_indices_refer": {"a_ang": 4.105, "b_ang": 4.105, "c_ang": 4.105, "alpha": 90.0, "beta": 90.0, "gamma": 90.0}, "bulk_modulus_at_fixed_shape_and_sites_GPa": 103, "atoms": [{"element": "Ag", "neighbours_ang": "12 Ag at 2.903", "bader_charge_e": 0.0}]}, "run_times": ["r²SCAN relaxation of the perfect crystal, in the DFT code (1 atoms): 11 s on 8 vCPUs (AMD EPYC).", "a search of paths of slip on the learned potential PET-MAD (5 atoms): 26 s on 16 vCPUs (Intel Xeon).", "r²SCAN single points of the perfect crystal, in the DFT code (9 atoms): 43 s on 8 vCPUs (AMD EPYC).", "r²SCAN relaxations and single points along a slip, in the DFT code, 2 runs (9 atoms): 97 to 761 s each on 16 vCPUs (AMD EPYC).", "r²SCAN relaxations and single points along a slip, in the DFT code, in which at least one calculation stopped for want of memory (9 atoms): 287 s on 16 vCPUs (AMD EPYC).", "PBEsol search for the perfect crystal's volume, in the DFT code (1 atoms): 5 s on 8 vCPUs (AMD EPYC).", "PBEsol single points on r²SCAN's structures, in the DFT code (9 atoms): 203 s on 16 vCPUs (Intel Xeon).", "RPBE search for the perfect crystal's volume, in the DFT code (1 atoms): 6 s on 8 vCPUs (AMD EPYC).", "RPBE single points on r²SCAN's structures, in the DFT code (9 atoms): 251 s on 16 vCPUs (Intel Xeon).", "LDA search for the perfect crystal's volume, in the DFT code (1 atoms): 4 s on 8 vCPUs (AMD EPYC).", "LDA single points on r²SCAN's structures, in the DFT code (9 atoms): 244 s on 16 vCPUs (Intel Xeon)."]}